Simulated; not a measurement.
{"formula": "La6CrO12", "space_group": "R-3", "property": "elastic stiffness", "method": {"name": "r²SCAN, from the stresses under strains of about 1% with the atoms relaxed, at 0 K", "program": "dft", "known_error": "In our tests of r²SCAN on semiconductors and insulators without moments, the bulk modulus was typically 6% from the measured one (167 crystals), and the shear modulus 4%, mostly too high (57)."}, "notes": ["The constants are the independent ones, in Voigt's notation, with x along a and y in the plane of a and b.", "The first three moduli are a polycrystal's, as Hill's means of Reuss's and Voigt's bounds, and they give the sound speeds and the Debye temperature. The hydrostatic bulk modulus is a single crystal's, in the limit of zero pressure. The minimum conductivity is Cahill's estimate of what vibrations alone would carry in the same solid fully disordered, at high temperature, and isn't the crystal's.", "An elastically stable crystal can still have unstable vibrations.", "The remaining notes are on the crystal's structure and ground state.", "The gap in r²SCAN is typically 20 to 30% too narrow, by our tests."], "values": {"bulk_modulus_GPa": 128, "shear_modulus_GPa": 49.4, "young_modulus_GPa": 131, "poisson_ratio": 0.33, "elastically_stable": true, "elastic_constants_GPa": {"C11": 196, "C12": 107, "C13": 87.2, "C33": 196, "C44": 50.7, "C14": -0.5, "C15": -0.7}, "density_g_per_cm3": 6.02, "hydrostatic_bulk_modulus_GPa": 128, "bulk_modulus_bounds_GPa": [128, 128], "shear_modulus_bounds_GPa": [49.2, 49.7], "universal_anisotropy_index": 0.05, "bulk_over_shear_modulus": 2.58, "young_moduli_along_x_y_z_GPa": [128, 128, 146], "linear_compressibilities_along_x_y_z_per_TPa": [2.47, 2.47, 2.9], "longitudinal_sound_speed_km_per_s": 5.67, "transverse_sound_speed_km_per_s": 2.86, "mean_sound_speed_km_per_s": 3.21, "debye_temperature_K": 382, "minimum_lattice_thermal_conductivity_W_per_m_K": 1.0}, "structure": {"cell": {"a": 10.205, "c": 9.884}, "sites": [["La", "18f", 0.0509, 0.2584, 0.65], ["Cr", "3a", 0, 0, 0], ["O", "18f", 0.0393, 0.2289, 0.4057], ["O", "18f", 0.0405, 0.1695, 0.8962]], "relaxed_in": "r²SCAN", "starting_structure": "a guess, made by putting other elements into a known structure and scaling its cell"}, "ground_state": {"method": "r²SCAN", "program": "dft", "energy_above_hull_meV_per_atom": 136, "magnetic_order": "none"}, "run_times": {"this_property": ["r²SCAN relaxation in a fixed cell for the elastic constants, 5 runs (19 atoms, 81 k-points): from 8 s (1 step) to 29 s (6 steps) on 16 vCPUs (AMD EPYC), summing to 1.9 min."]}}